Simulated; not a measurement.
{"series": "Core-level shifts of the host's atoms around native defects in wurtzite AlN", "what_changes": "the defect, its site and its charge", "about": "These values are gathered from the members' own records, and the series may have further members that aren't given here. A pair of members is compared in the methods that have both. The methods disagree on it if two put it in opposite orders, each by more than any stated margin, and it's otherwise too close to tell if one is within that margin. Signs are counted likewise. A percentage is null where the mean size is within the margin. Agreement between methods doesn't show that they're right.", "quantities": [{"quantity": "the Al 2p shift of the defect's own Al, or else of the one whose bonds it changes most, or if our count of bonds finds none, of the one within 5.5 Å that has the largest initial-state shift, against its own site in the perfect crystal (or, if it's on none, the mean of the sites), in eV", "methods_and_checks": ["Each is a ΔSCF shift in VASP, with a whole core hole, on r²SCAN's structure in a cell of 160 sites, and is positive for a higher binding energy. A small v is a vacancy. This method missed its lab check: r²SCAN's shifts of hosts' atoms were a mean 56% off those measured for the same bonds at surfaces, at interfaces and in films, mostly too large at charged defects and too small at neutral ones, and its shifts of guests were 89% off. That of Si–H in silicon had the wrong sign, and no metal's line was checked. In our tests on a few gas molecules, the frozen core of this PAW file for Al put two Al 2p shifts a mean 0.15 eV (12%) off all-electron ΔSCF's in PySCF."], "members": [{"member": "Al_N(+2)", "note": "The Al is part of the defect itself, on no site of Al's own or sharing one, and has 2 N at 2.08 to 2.18 Å and 4 Al at 2.25 to 2.69 Å.", "r²SCAN": 0.21, "HSE06": 0.38, "PBEsol": 0.39}, {"member": "Al_N(+4)", "note": "The Al is part of the defect itself, on no site of Al's own or sharing one, and has 4 N at 2.05 to 2.14 Å and 5 Al at 2.45 to 2.49 Å. In the search for starts, the same atoms had a lower state as another defect, so this one is metastable.", "r²SCAN": 3.14, "HSE06": 3.28, "PBEsol": 3.06}, {"member": "Al_N(-2)", "note": "The Al is part of the defect itself, on no site of Al's own or sharing one, and has 5 Al at 2.22 to 2.76 Å.", "r²SCAN": -6.61, "HSE06": -6.5, "PBEsol": -5.93}, {"member": "Al_i(+1)", "note": "The Al is part of the defect itself, on no site of Al's own or sharing one, and has 3 N at 1.82 to 1.91 Å and 6 Al at 2.36 to 2.49 Å. Another Al shifts the other way, by +0.99 eV in r²SCAN.", "r²SCAN": -0.68, "HSE06": -0.61, "PBEsol": -0.56}, {"member": "Al_i(+3)", "note": "The Al is part of the defect itself, on no site of Al's own or sharing one, and has 5 N at 1.82 to 2.15 Å and 5 Al at 2.39 to 2.50 Å.", "r²SCAN": 2.87, "HSE06": 2.96, "PBEsol": 2.73}, {"member": "Al_i(-1)", "note": "The Al is part of the defect itself, on no site of Al's own or sharing one, and has 1 N at 1.80 Å and 5 Al at 2.18 to 2.59 Å.", "r²SCAN": -3.06, "HSE06": -2.92, "PBEsol": -2.71}, {"member": "N_Al(+2)", "note": "The Al is on or near a site of its own, 3.1 Å from the nearest part of the defect, and has 4 N at 1.85 to 2.05 Å. It was chosen for its initial-state shift.", "r²SCAN": 1.23, "HSE06": 1.26, "PBEsol": 1.19}, {"member": "N_Al(0)", "note": "The Al is on or near a site of its own, 4.0 Å from the nearest part of the defect, and has 4 N at 1.80 to 1.91 Å. It was chosen for its initial-state shift. Another Al's initial-state shift in r²SCAN is the other way, +0.55 eV against this one's -0.69.", "r²SCAN": -0.7, "HSE06": -0.7, "PBEsol": -0.65}, {"member": "N_i(+3)", "note": "The Al is on or near a site of its own, 2.3 Å from the nearest part of the defect, and has 5 N at 1.84 to 2.32 Å and 3 Al at 2.59 to 2.60 Å.", "r²SCAN": 1.76, "HSE06": 1.8, "PBEsol": 1.69}, {"member": "N_i(-1)", "note": "The Al is on or near a site of its own, 2.0 Å from the nearest part of the defect, and has 5 N at 1.86 to 2.00 Å.", "r²SCAN": -0.65, "HSE06": -0.65, "PBEsol": -0.64}, {"member": "N_i(-3)", "note": "The Al is on or near a site of its own, 2.0 Å from the nearest part of the defect, and has 5 N at 1.85 to 2.05 Å.", "r²SCAN": -1.92, "HSE06": -1.93, "PBEsol": -1.88}, {"member": "N_i–N_i(+2)", "note": "The Al is on or near a site of its own, 1.8 Å from the nearest part of the defect, and has 5 N at 1.79 to 2.32 Å and 2 Al at 2.60 to 2.61 Å.", "r²SCAN": 1.35, "HSE06": 1.42, "PBEsol": 1.26}, {"member": "N_i–N_i(-2)", "note": "The Al is on or near a site of its own, 1.8 Å from the nearest part of the defect, and has 5 N at 1.77 to 2.15 Å.", "r²SCAN": -1.76, "HSE06": -1.76, "PBEsol": -1.72}, {"member": "N_i–N_i(0)", "note": "The Al is on or near a site of its own, 1.9 Å from the nearest part of the defect, and has 6 N at 1.86 to 2.31 Å. Another Al's initial-state shift in r²SCAN is the other way, -0.45 eV against this one's +0.29.", "r²SCAN": 0.2, "HSE06": 0.22, "PBEsol": 0.14}, {"member": "v_Al(-3)", "note": "The Al is on or near a site of its own, 3.1 Å from the nearest part of the defect, and has 4 N at 1.78 to 1.92 Å. It was chosen for its initial-state shift.", "r²SCAN": -1.76, "HSE06": -1.76, "PBEsol": -1.71}, {"member": "v_Al–v_N(-2)", "note": "The Al is on or near a site of its own, 1.8 Å from the nearest part of the defect, and has 3 N at 1.90 to 1.91 Å.", "r²SCAN": -0.7, "HSE06": -0.62, "PBEsol": -0.64}, {"member": "v_Al–v_N(0)", "note": "The Al is on or near a site of its own, 2.6 Å from the nearest part of the defect, and has 4 N at 1.81 to 2.28 Å. Another Al's initial-state shift in r²SCAN is the other way, -0.78 eV against this one's +0.72.", "r²SCAN": 0.73, "HSE06": 0.78, "PBEsol": 0.69}, {"member": "v_N(+1)", "note": "The Al is on or near a site of its own, 1.9 Å from the nearest part of the defect, and has 3 N at 1.87 to 1.88 Å.", "r²SCAN": 0.71, "HSE06": 0.78, "PBEsol": 0.72}, {"member": "v_N(+3)", "note": "The Al is on or near a site of its own, 2.6 Å from the nearest part of the defect, and has 4 N at 1.83 to 2.20 Å and 3 Al at 2.64 Å.", "r²SCAN": 1.73, "HSE06": 1.78, "PBEsol": 1.69}, {"member": "v_N(-1)", "note": "The Al is on or near a site of its own, 1.9 Å from the nearest part of the defect, and has 3 N at 1.90 to 1.94 Å. In the search for starts, another spin was too close to this closed shell to tell which is lower.", "r²SCAN": -1.32, "HSE06": -1.27, "PBEsol": -1.17}], "agreement": {"margin": 0.1, "all methods": {"on_each_member's_sign": {"agree": 20, "disagree": 0}, "on_each_pair's_order": {"agree": 179, "disagree": 0, "too_close_to_tell": 11}}, "HSE06 against r²SCAN": {"on_each_member's_sign": {"agree": 20, "disagree": 0}, "on_each_pair's_order": {"agree": 180, "disagree": 0, "too_close_to_tell": 10}, "mean_difference": 0.0585, "mean_absolute_difference_as_percent_of_the_mean_size": 3.6, "mean_absolute_difference_in_changes_between_members_as_percent_of_their_mean_size": 2.4}, "PBEsol against r²SCAN": {"on_each_member's_sign": {"agree": 20, "disagree": 0}, "on_each_pair's_order": {"agree": 179, "disagree": 0, "too_close_to_tell": 11}, "mean_difference": 0.059, "mean_absolute_difference_as_percent_of_the_mean_size": 7.0, "mean_absolute_difference_in_changes_between_members_as_percent_of_their_mean_size": 7.3}}}, {"quantity": "the N 1s shift of any N that is bonded to H, or else of the defect's own N, or else of the one whose bonds it changes most, or if our count of bonds finds none, of the one within 5.5 Å that has the largest initial-state shift, against its own site in the perfect crystal (or, if it's on none, the mean of the sites), in eV", "methods_and_checks": ["Each is a ΔSCF shift in VASP, with a whole core hole, on r²SCAN's structure in a cell of 160 sites, and is positive for a higher binding energy. A small v is a vacancy. This method missed its lab check: r²SCAN's shifts of hosts' atoms were a mean 56% off those measured for the same bonds at surfaces, at interfaces and in films, mostly too large at charged defects and too small at neutral ones, and its shifts of guests were 89% off. That of Si–H in silicon had the wrong sign, and no metal's line was checked."], "members": [{"member": "Al_N(+2)", "note": "The N is on or near a site of its own, 2.1 Å from the nearest part of the defect, and has 5 Al at 1.92 to 2.08 Å.", "r²SCAN": 1.86, "HSE06": 1.9, "PBEsol": 1.78}, {"member": "Al_N(+4)", "note": "The N is on or near a site of its own, 2.1 Å from the nearest part of the defect, and has 5 Al at 1.93 to 2.07 Å. In the search for starts, the same atoms had a lower state as another defect, so this one is metastable.", "r²SCAN": 2.65, "HSE06": 2.67, "PBEsol": 2.57}, {"member": "Al_N(-2)", "note": "The N is on or near a site of its own, 3.3 Å from the nearest part of the defect, and has 4 Al at 1.83 to 1.94 Å. It was chosen for its initial-state shift.", "r²SCAN": -1.33, "HSE06": -1.33, "PBEsol": -1.26}, {"member": "Al_i(+1)", "note": "The N is on or near a site of its own, 1.9 Å from the nearest part of the defect, and has 5 Al at 1.91 to 2.13 Å.", "r²SCAN": 1.3, "HSE06": 1.32, "PBEsol": 1.25}, {"member": "Al_i(+3)", "note": "The N is on or near a site of its own, 2.1 Å from the nearest part of the defect, and has 5 Al at 1.87 to 2.15 Å.", "r²SCAN": 2.3, "HSE06": 2.32, "PBEsol": 2.22}, {"member": "Al_i(-1)", "note": "The N is on or near a site of its own, 1.8 Å from the nearest part of the defect, and has 5 Al at 1.80 to 2.07 Å. Another N's initial-state shift in r²SCAN is the other way, +0.53 eV against this one's -0.68.", "r²SCAN": -0.93, "HSE06": -0.93, "PBEsol": -0.87}, {"member": "N_Al(+2)", "note": "The N is part of the defect itself, on no site of N's own or sharing one, and has 4 N at 1.57 to 1.58 Å.", "r²SCAN": 8.6, "HSE06": 8.77, "PBEsol": 8.41}, {"member": "N_Al(0)", "note": "The N is part of the defect itself, on no site of N's own or sharing one, and has 3 N at 1.54 to 1.57 Å.", "r²SCAN": 4.53, "HSE06": 4.67, "PBEsol": 4.44}, {"member": "N_i(-1)", "note": "The N is part of the defect itself, on no site of N's own or sharing one, and has 1 N at 1.51 Å and 4 Al at 1.75 to 2.03 Å.", "r²SCAN": -0.48, "HSE06": -0.49, "PBEsol": -0.39}, {"member": "N_i(-3)", "note": "The N is part of the defect itself, on no site of N's own or sharing one, and has 5 Al at 1.78 to 2.03 Å.", "r²SCAN": -3.75, "HSE06": -3.74, "PBEsol": -3.53}, {"member": "N_i–N_i(+2)", "note": "The N is part of the defect itself, on no site of N's own or sharing one, and has 2 N at 1.28 to 1.37 Å and 1 Al at 1.87 Å.", "r²SCAN": 5.72, "HSE06": 5.99, "PBEsol": 5.46}, {"member": "N_i–N_i(-2)", "note": "The N is part of the defect itself, on no site of N's own or sharing one, and has 1 N at 1.52 Å and 4 Al at 1.77 to 2.11 Å.", "r²SCAN": -1.17, "HSE06": -1.16, "PBEsol": -1.04}, {"member": "N_i–N_i(0)", "note": "The N is part of the defect itself, on no site of N's own or sharing one, and has 2 N at 1.26 to 1.39 Å and 2 Al at 1.81 to 2.28 Å.", "r²SCAN": 3.71, "HSE06": 3.78, "PBEsol": 3.61}, {"member": "v_Al(-3)", "note": "The N is on or near a site of its own, 2.1 Å from the nearest part of the defect, and has 3 Al at 1.78 to 1.80 Å.", "r²SCAN": -3.06, "HSE06": -3.09, "PBEsol": -2.95}, {"member": "v_Al–v_N(-2)", "note": "The N is on or near a site of its own, 2.1 Å from the nearest part of the defect, and has 3 Al at 1.78 to 1.80 Å.", "r²SCAN": -2.61, "HSE06": -2.64, "PBEsol": -2.5}, {"member": "v_Al–v_N(0)", "note": "The N is on or near a site of its own, 2.1 Å from the nearest part of the defect, and has 3 Al at 1.78 to 1.80 Å.", "r²SCAN": -1.91, "HSE06": -1.94, "PBEsol": -1.81}, {"member": "v_N(+1)", "note": "The N is on or near a site of its own, 3.1 Å from the nearest part of the defect, and has 4 Al at 1.86 to 1.92 Å. It was chosen for its initial-state shift.", "r²SCAN": 0.57, "HSE06": 0.58, "PBEsol": 0.55}, {"member": "v_N(+3)", "note": "The N is on or near a site of its own, 4.8 Å from the nearest part of the defect, and has 5 Al at 1.93 to 2.20 Å. It was chosen for its initial-state shift.", "r²SCAN": 1.76, "HSE06": 1.76, "PBEsol": 1.71}, {"member": "v_N(-1)", "note": "The N is on or near a site of its own, 3.3 Å from the nearest part of the defect, and has 4 Al at 1.84 to 1.90 Å. It was chosen for its initial-state shift. In the search for starts, another spin was too close to this closed shell to tell which is lower.", "r²SCAN": -1.01, "HSE06": -1.02, "PBEsol": -0.96}], "agreement": {"margin": 0.1, "all methods": {"on_each_member's_sign": {"agree": 19, "disagree": 0}, "on_each_pair's_order": {"agree": 168, "disagree": 0, "too_close_to_tell": 3}}, "HSE06 against r²SCAN": {"on_each_member's_sign": {"agree": 19, "disagree": 0}, "on_each_pair's_order": {"agree": 169, "disagree": 0, "too_close_to_tell": 2}, "mean_difference": 0.0353, "mean_absolute_difference_as_percent_of_the_mean_size": 1.8, "mean_absolute_difference_in_changes_between_members_as_percent_of_their_mean_size": 2.0}, "PBEsol against r²SCAN": {"on_each_member's_sign": {"agree": 19, "disagree": 0}, "on_each_pair's_order": {"agree": 168, "disagree": 0, "too_close_to_tell": 3}, "mean_difference": -0.00316, "mean_absolute_difference_as_percent_of_the_mean_size": 3.9, "mean_absolute_difference_in_changes_between_members_as_percent_of_their_mean_size": 3.8}}}]}